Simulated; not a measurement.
{"formula": "RaSrCuO3", "space_group": "C2/m", "property": "magnetic ground state among collinear orders", "method": {"name": "r²SCAN", "program": "dft", "known_error": "On insulators without a U in our tests, it told rightly whether a magnet has a net moment or is an antiferromagnet in 124 of 135, missed measured ordered moments by 0.4 μB on average, and gave an order to 9 of 22 that really have none."}, "notes": ["The moments are spins alone, and a site's is that within a sphere whose radius is about 0.4 of its atom's shortest bond.", "A label such as O2 counts that element's sites, in the structure's order.", "The values with spin–orbit coupling rest on a further run, with no atom moved and the spins started along c. All the others leave it out.", "Nearly all the compounds of Ra from which the hull is built are copies of like elements' compounds, so a missing competing phase is likelier than usual."], "caution": "Some of these results are doubtful; see the notes after them.", "structure": {"cell": {"a": 13.46, "b": 4.033, "c": 7.516, "beta": 105.79}, "sites": [["Ra", "4i", 0.1448, 0, 0.0765], ["Sr", "4i", 0.1462, 0, 0.569], ["Cu", "4i", 0.5012, 0, 0.2771], ["O", "4i", -0.0006, 0, 0.7235], ["O", "4i", 0.3524, 0, 0.1992], ["O", "4i", 0.3481, 0, 0.6561]], "relaxed_in": "r²SCAN", "starting_structure": "a guess, made by putting other elements into another crystal's structure, with its cell estimated from like compounds, by learned potentials and a fit to DFT's volumes"}, "values": {"magnetic_order": "antiferromagnetic", "kind_of_order_is_decided_in_this_method": true, "net_moment_μB_per_formula_unit": 0.0, "site_moments_μB": {"Cu": [0.43, -0.43], "O2": [0.06, -0.06], "O3": [0.05, -0.05]}, "with_spin_orbit": {"sizes_of_spin_moments_μB": {"Cu": 0.43}}, "without_it_on_the_same_k_points": {"sizes_of_spin_moments_μB": {"Cu": 0.43}}, "list_of_orders": [{"order": "the ground state's order (spins opposed in all of the Cu–Cu pairs at 3.37 Å, all at 4.05 Å and all at 4.15 Å)", "energy_meV_per_magnetic_atom": -67}, {"order": "spins opposed in none of the Cu–Cu pairs at 3.37 Å, all at 4.05 Å and none at 4.15 Å", "energy_meV_per_magnetic_atom": -67}, {"order": "spins opposed in all of the Cu–Cu pairs at 3.37 Å, all at 4.05 Å and none at 4.15 Å", "energy_meV_per_magnetic_atom": -66}, {"order": "spins opposed in none of the Cu–Cu pairs at 3.37 Å, all at 4.05 Å and all at 4.15 Å", "energy_meV_per_magnetic_atom": -66}, {"order": "no moments", "energy_meV_per_magnetic_atom": 0}]}, "ground_state": {"method": "r²SCAN", "program": "dft", "energy_above_hull_meV_per_atom": 16}, "notes_on_the_results": {"notes": ["By their coarse meshes of k-points, the list's energies can be several meV off.", "Spins are opposed in all of the Cu–Cu pairs at 3.36 Å and in all at 4.03 Å. The pairs that O bridges at over 140° are Cu–O–Cu at 4.03 Å (179°), all opposed.", "This is the lowest state found from 15 collinear starts. The list's distances and energies, per Cu, are from rougher runs with fewer k-points, on the structure relaxed from parallel spins. With the two compared states relaxed and with the full k-points, this state lies 58 meV per Cu below the state without moments. In the list, the state at 0 is a metal.", "Without a U, the gap in r²SCAN of a compound with moments on an open d shell can be several times too narrow."]}}